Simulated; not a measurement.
{"property": "how strain changes a point defect's energies", "host": "zinc-blende ZnTe", "formula": "ZnTe", "defect": "Sn on a site of Zn", "symbol": "Sn_Zn", "method": "Plane-wave PAW DFT, in a supercell of 256 sites with one k-point away from Γ, Gaussian smearing of 0.01 eV and no symmetry, at 0 K and without vibrations, dispersion or spin–orbit coupling. Each charge starts from its own lowest site, structure and spin, which a search of many sites, rebonded shapes and random moves had found in r²SCAN and HSE06, without strain. HSE06 relaxed the atoms to 0.005 eV/Å without strain, and to 0.01 at each strain of the series. DD-r²SCAN and r²SCAN each moved the atoms again, without strain. Each method has its own lattice and elastic constants, and its cutoff's middle is 390 eV in HSE06, 450 eV in DD-r²SCAN and 450 eV in r²SCAN. DD-r²SCAN is a dielectric-dependent global hybrid on r²SCAN, whose 12.7% of exact exchange is the inverse of r²SCAN's optical permittivity. G₀W₀ gives only the slope of the host's gap, on r²SCAN's orbitals and lattice and among 6×6×6 k-points. Each relaxed cell was searched for lower electronic states, with an open shell's net spin held. A strained one starts from the unstrained structure and magnetic order, so another form may come lower under strain. Dipoles come from the stress less the perfect supercell's, averaged over the defect's own symmetry. Charged formation energies have Kumagai and Oba's correction, with r²SCAN's static permittivity and its slope in the strain. Their dipoles take the band edge's own slope, in place of the program's estimated offset.", "known_error": "Against measurements, and as a share of their mean size, HSE06 missed the volumes of 12 dopants in Si, Ge, GaAs and diamond by 20% on average, the pressure shifts of 16 levels in Si, Ge, GaAs and InP by 19%, and the traceless dipoles of 6 defects in Si and diamond by 26%, with every clear sign right. Most of those levels' shifts are largely the band's own. No other host was checked, and so no oxide or nitride.", "definitions": "Strain and stress are positive in tension. The conventional cell's a lies along x and its b in the plane of x and y, and tensors are listed as xx, yy, zz, yz, xz and xy. The elastic dipole is minus the formation energy's slope in the strain, with the atoms' chemical potentials fixed. The relaxation volume is that energy's slope in the pressure, where 1 Å³ is 6.24 meV/GPa. It's the crystal's change of volume at a fixed number of sites. An atom's listed neighbours are only its nearest, and may leave out bonds that are over about a tenth longer. A charged defect's values depend on where its electrons go, and have the Fermi level tied to the valence band's top unless they name the conduction band. Where a strain splits either edge, dipoles and slopes take its mean, while the series takes the highest valence state and the lowest conduction one. Under biaxial strain the crystal is a film on the named plane with a free face, and under uniaxial stress a bar along the named direction with free sides, both by linear elasticity.", "notes": [], "host_crystal": {"space_group": "F-43m", "a_b_c_Å": {"HSE06": [6.146, 6.146, 6.146], "DD-r²SCAN": [6.111, 6.111, 6.111], "r²SCAN": [6.114, 6.114, 6.114]}, "volume_per_atom_Å3": {"HSE06": 29.02, "DD-r²SCAN": 28.53, "r²SCAN": 28.57}, "bulk_modulus_GPa": {"HSE06": 48, "DD-r²SCAN": 51, "r²SCAN": 50}, "elastic_constants_in_HSE06_GPa": {"C11": 69, "C12": 37, "C44": 32}, "band_gap_eV": {"HSE06": 2.16, "DD-r²SCAN": 2.5, "r²SCAN": 1.8}, "gap_under_pressure_meV_per_GPa": {"HSE06": 109.3, "DD-r²SCAN": 105.4, "r²SCAN": 101.0, "G₀W₀": 112.7}, "dipole_to_add_per_unit_charge_for_the_conduction_band_in_HSE06_eV": [5.2, 5.2, 5.2, 0.0, 0.0, 0.0]}, "states": [{"charge": 2, "net_spin_μB": 0, "structure_in_HSE06": {"point_group_within_0.04_Å": "-43m", "in_words": "One Sn has 4 Te at 2.78 Å, and lies on a site of Zn, which in the perfect crystal has 4 neighbours at a mean 2.66 Å.", "nearest_atoms_Å": ["Sn 0.00 0.00 0.00", "Te -1.61 -1.61 -1.61", "Te 1.61 1.61 -1.61", "Te 1.61 -1.61 1.61", "Te -1.61 1.61 1.61"]}, "Bader_charges_and_volumes_in_HSE06": "Sn +0.85 e and 26.1 Å³; the perfect host's Te -0.64 e and 41.0 Å³; the perfect host's Zn +0.64 e and 17.0 Å³", "elastic_dipole_eV": {"HSE06": [7.6, 7.6, 7.6, 0.0, 0.0, 0.0], "DD-r²SCAN": [8.1, 8.1, 8.1, 0.0, 0.0, 0.0], "r²SCAN": [8.2, 8.2, 8.2, 0.0, 0.0, 0.0]}, "relaxation_volume_Å3": {"HSE06": 25.5, "DD-r²SCAN": 25.6, "r²SCAN": 26.5}, "relaxation_volume_with_the_Fermi_level_at_the_conduction_band_Å3": {"HSE06": 60.5, "DD-r²SCAN": 59.4, "r²SCAN": 58.8}, "slopes_of_the_formation_energy": {"meV_per_%_of_biaxial_strain": {"(0 0 1)": {"HSE06": -70, "DD-r²SCAN": -74, "r²SCAN": -75}}, "meV_per_%_of_strain_under_uniaxial_stress": {"[1 1 0]": {"HSE06": -35, "DD-r²SCAN": -37, "r²SCAN": -37}}}}, {"charge": 1, "net_spin_μB": 1, "structure_in_HSE06": {"point_group_within_0.04_Å": "-43m", "in_words": "One Sn has 4 Te at 2.90 Å, and lies on a site of Zn, which in the perfect crystal has 4 neighbours at a mean 2.66 Å. The largest moments, in μB, are 0.16 on Te, 0.16 on Te, 0.16 on Te and 0.16 on Te.", "nearest_atoms_Å": ["Sn 0.00 0.00 0.00", "Te -1.68 -1.68 -1.68", "Te 1.68 1.68 -1.68", "Te 1.68 -1.68 1.68", "Te -1.68 1.68 1.68"]}, "Bader_charges_and_volumes_in_HSE06": "Sn +0.77 e and 28.7 Å³", "elastic_dipole_eV": {"HSE06": [7.6, 7.6, 7.6, 0.0, 0.0, 0.0], "DD-r²SCAN": [8.2, 8.2, 8.2, 0.0, 0.0, 0.0], "r²SCAN": [8.2, 8.2, 8.2, 0.0, 0.0, 0.0]}, "relaxation_volume_Å3": {"HSE06": 25.5, "DD-r²SCAN": 25.7, "r²SCAN": 26.4}, "relaxation_volume_with_the_Fermi_level_at_the_conduction_band_Å3": {"HSE06": 43.0, "DD-r²SCAN": 42.6, "r²SCAN": 42.5}, "slopes_of_the_formation_energy": {"meV_per_%_of_biaxial_strain": {"(0 0 1)": {"HSE06": -70, "DD-r²SCAN": -75, "r²SCAN": -75}}, "meV_per_%_of_strain_under_uniaxial_stress": {"[1 1 0]": {"HSE06": -34, "DD-r²SCAN": -37, "r²SCAN": -37}}}}, {"charge": 0, "net_spin_μB": 0, "structure_in_HSE06": {"point_group_within_0.04_Å": "-43m", "in_words": "One Sn has 4 Te at 3.02 Å, and lies on a site of Zn, which in the perfect crystal has 4 neighbours at a mean 2.66 Å. The host's other largest moves are Te by 0.35 Å, Te by 0.35 Å, Te by 0.35 Å and Te by 0.35 Å.", "nearest_atoms_Å": ["Sn 0.00 0.00 0.00", "Te -1.74 -1.74 -1.74", "Te 1.74 1.74 -1.74", "Te -1.74 1.74 1.74", "Te 1.74 -1.74 1.74"]}, "Bader_charges_and_volumes_in_HSE06": "Sn +0.74 e and 30.9 Å³", "elastic_dipole_eV": {"HSE06": [8.5, 8.5, 8.5, 0.0, 0.0, 0.0], "DD-r²SCAN": [9.1, 9.1, 9.1, 0.0, 0.0, 0.0], "r²SCAN": [9.0, 9.0, 9.0, 0.0, 0.0, 0.0]}, "relaxation_volume_Å3": {"HSE06": 28.7, "DD-r²SCAN": 28.7, "r²SCAN": 28.9}, "slopes_of_the_formation_energy": {"meV_per_%_of_biaxial_strain": {"(0 0 1)": {"HSE06": -79, "DD-r²SCAN": -83, "r²SCAN": -82}}, "meV_per_%_of_strain_under_uniaxial_stress": {"[1 1 0]": {"HSE06": -39, "DD-r²SCAN": -41, "r²SCAN": -41}}}}], "levels": [{"transition": "(+2/+1)", "above_the_valence_band_eV": {"HSE06": 0.72, "DD-r²SCAN": 0.77, "r²SCAN": 0.39}, "growth_of_its_distance_from_the_valence_band_meV_per_GPa": {"HSE06": 0, "DD-r²SCAN": 1, "r²SCAN": -1}, "growth_of_its_distance_from_the_conduction_band_meV_per_GPa": {"HSE06": 110, "DD-r²SCAN": 105, "r²SCAN": 102}}, {"transition": "(+1/0)", "above_the_valence_band_eV": {"HSE06": 1.03, "DD-r²SCAN": 1.15, "r²SCAN": 0.79}, "growth_of_its_distance_from_the_valence_band_meV_per_GPa": {"HSE06": 20, "DD-r²SCAN": 19, "r²SCAN": 16}, "growth_of_its_distance_from_the_conduction_band_meV_per_GPa": {"HSE06": 89, "DD-r²SCAN": 87, "r²SCAN": 85}}], "agreement_of_the_methods": "Each of the defect's volumes and slopes has 3 methods. Of the 14 that aren't close to zero, they agree on every sign, and their range is a median 5% of the largest size. They agree on the order of the charges' volumes.", "series_in_HSE06": {"hydrostatic_pressure": {"volume_change_%": [-1.5, 0.0, 1.5], "pressure_GPa": [0.74, 0.0, -0.69], "band_gap_eV": [2.234, 2.156, 2.078], "charge_+2": {"change_in_formation_energy_meV": [116, 0, -112], "the_same_at_the_conduction_band_meV": [272, 0, -268], "mean_distance_from_Sn_to_its_4_nearest_Te_Å": [2.774, 2.782, 2.79]}, "charge_+1": {"change_in_formation_energy_meV": [116, 0, -111], "the_same_at_the_conduction_band_meV": [194, 0, -189], "mean_distance_from_Sn_to_its_4_nearest_Te_Å": [2.893, 2.904, 2.915]}, "charge_0": {"change_in_formation_energy_meV": [130, 0, -126], "mean_distance_from_Sn_to_its_4_nearest_Te_Å": [3.003, 3.016, 3.028]}, "(+2/+1)_above_the_valence_band_eV": [0.721, 0.721, 0.723], "(+1/0)_above_the_valence_band_eV": [1.044, 1.03, 1.015]}, "biaxial_strain_on_(0 0 1)": {"strain_%": [-2.0, -1.0, 0.0, 1.0, 2.0], "stress_GPa": [-1.41, -0.68, 0.0, 0.64, 1.24], "volume_change_per_unit_strain": 0.93, "band_gap_eV": [2.187, 2.174, 2.156, 2.055, 1.957], "rise_of_the_valence_top_beyond_its_mean_slope_meV": [60, 29, 0, 51, 98], "what_spin–orbit_coupling_would_add_to_that_rise_meV": [3, 2, 0, -24, -44], "charge_+2": {"change_in_formation_energy_meV": [260, 127, 0, 32, 53], "the_same_at_the_conduction_band_meV": [322, 164, 0, -170, -344], "mean_distance_from_Sn_to_its_4_nearest_Te_Å": [2.772, 2.777, 2.782, 2.787, 2.792]}, "charge_+1": {"change_in_formation_energy_meV": [196, 98, 0, -20, -46], "the_same_at_the_conduction_band_meV": [227, 116, 0, -120, -244], "mean_distance_from_Sn_to_its_4_nearest_Te_Å": [2.89, 2.897, 2.904, 2.911, 2.918]}, "charge_0": {"change_in_formation_energy_meV": [147, 77, 0, -81, -167], "mean_distance_from_Sn_to_its_4_nearest_Te_Å": [3.0, 3.007, 3.016, 3.025, 3.03]}, "(+2/+1)_above_the_valence_band_eV": [0.658, 0.692, 0.721, 0.67, 0.623], "(+1/0)_above_the_valence_band_eV": [0.981, 1.009, 1.03, 0.969, 0.908]}, "uniaxial_stress_along_[1 1 0]": {"strain_%": [-1.0, 0.0, 1.0], "stress_GPa": [-0.66, 0.0, 0.64], "volume_change_per_unit_strain": 0.46, "band_gap_eV": [2.129, 2.156, 2.106], "rise_of_the_valence_top_beyond_its_mean_slope_meV": [48, 0, 25], "what_spin–orbit_coupling_would_add_to_that_rise_meV": [-22, 0, -2], "charge_+2": {"change_in_formation_energy_meV": [131, 0, 15], "the_same_at_the_conduction_band_meV": [77, 0, -85], "mean_distance_from_Sn_to_its_4_nearest_Te_Å": [2.78, 2.782, 2.785]}, "charge_+1": {"change_in_formation_energy_meV": [81, 0, -12], "the_same_at_the_conduction_band_meV": [54, 0, -61], "mean_distance_from_Sn_to_its_4_nearest_Te_Å": [2.9, 2.904, 2.907]}, "charge_0": {"change_in_formation_energy_meV": [32, 0, -47], "mean_distance_from_Sn_to_its_4_nearest_Te_Å": [3.011, 3.016, 3.018]}, "(+2/+1)_above_the_valence_band_eV": [0.671, 0.721, 0.695], "(+1/0)_above_the_valence_band_eV": [0.981, 1.03, 0.994]}}, "run_times": ["HSE06 relaxation and search for lower states of the perfect supercell, in the DFT code (256 atoms): 110 s on one H100.", "HSE06 relaxation and search for lower states, in the DFT code, 3 runs (256 atoms): 108 to 160 s each on one H100.", "HSE06 relaxations and searches for lower states under strain of the perfect supercell, in the DFT code, 3 runs (256 atoms): 215 to 430 s each on one H100.", "HSE06 relaxations and searches for lower states under strain, in the DFT code, 3 runs (256 atoms): 805 to 848 s each on one H100.", "DD-r²SCAN relaxation and search for lower states of the perfect supercell, in the DFT code (256 atoms): 155 s on one H100.", "DD-r²SCAN relaxation and search for lower states, in the DFT code, 3 runs (256 atoms): 146 to 226 s each on one H100.", "r²SCAN relaxation and search for lower states of the perfect supercell, in the DFT code (256 atoms): 494 s on 32 vCPUs (AMD EPYC).", "r²SCAN relaxation and search for lower states, in the DFT code, 3 runs (256 atoms): 655 to 1,455 s each on 32 vCPUs (AMD EPYC 9755, Intel Xeon 6975P-C)."]}